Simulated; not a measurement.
{"property": "segregation of a dopant, solute or vacancy to a planar fault", "host": "InP", "host_structure": "zinc-blende", "fault": "coherent twin boundary on (1 1 1)", "guest": "As on a site of In, neutral", "series": ["Guests on sites of In at the coherent twin boundary on (1 1 1) in zinc-blende InP"], "definition": "A segregation energy is that of the cell with the guest at a site, less that with it at the reference, 8.2 Å from the fault's middle. A negative one means that the fault binds the guest. The twin is a rotated one, which keeps the crystal's polarity. The record is for this charge alone, which needn't be the stable one.", "method": "r²SCAN in VASP 6.6.1, with plane waves and PAW, in a fixed periodic cell of 240 sites, in which the faults lie 17 Å apart and the guest 14.6 Å from its images. The learned potential PET-MAD, which knows no charge, relaxed 20 starts, with the guest or its neighbours pushed off each site. r²SCAN relaxed every atom, from each ideal site, and from six pushes of the guest or a neighbour, shaken and without symmetry. It took the PAW files P, In and As, and our own optimiser moved the atoms. Any Bader charges are critic2's, on VASP's grid, and any moments are within the PAW spheres. The plane waves had a cutoff of 350 eV, with Gaussian smearing of 0.01 eV, and energies are taken to zero width. The k-mesh was 2×2×1, shifted off Γ. Each final structure was run with and without spin, unless it had closed shells and a gap of over 0.4 eV, and the lower state kept. HSE06 and PBEsol repeated the main sites as single points on r²SCAN's structures, at 350 and 350 eV. The structures were scaled by 0.998 for PBEsol, which brings the pure host to that functional's own volume. HSE06 began from r²SCAN's spin, at the one k-point (¼, ¼, ¼) and with a coarser grid for the orbitals, and its energies add r²SCAN's change from those to its own mesh and grid. There is no spin–orbit coupling, and no vibration or temperature. Neighbours are listed out to 3.14 Å, or to 1.22 times the nearest one's distance if that is more. The clean fault's and the perfect crystal's values are from smaller cells, with their own meshes and cutoffs.", "known_errors": "No segregation energy has been checked against a measurement. Wider or longer cells moved ten guests' energies by 0.003 eV (3%) on average, and at most by 0.019. A search with about three times the starts, and harder shakes, changed one of 32 cases drawn at random by over 0.01 eV: an interstitial H, by 0.08. None of those guests had a lone pair. Any checks and tests that are quoted were made in another program, our DFT code, on like cells. On 33 cases in semiconductors, the two programs' segregation energies differed on average by 0.005 eV (2%) in r²SCAN and 0.004 (2%) in HSE06, and at most by 0.04 of 1.5 eV.", "segregation_energy_on_the_site_nearest_the_fault's_middle_eV": {"r2SCAN": -0.017, "HSE06": -0.017, "PBEsol": -0.018}, "agreement": "The methods agree on the sign. They span 0.001, or 6% of their mean size.", "lowest_site_near_the_fault": {"height_ang": 2.15, "segregation_energy_eV": {"r2SCAN": -0.054, "HSE06": -0.05, "PBEsol": -0.057}}, "sites": [{"height_ang": -1.29, "segregation_energy_eV": {"r2SCAN": -0.017, "HSE06": -0.017, "PBEsol": -0.018}, "r2SCAN": {"without_the_guest": {"stacking": "hexagonal", "neighbours_ang": "3 P at 2.576, 1 P at 2.582"}, "neighbours_ang": "3 P at 2.544, 1 P at 2.581", "move_off_the_site_ang": 0.0, "bader_charge_e": 0.4, "gap_on_a_mesh_that_misses_the_band_edges_eV": 0.99}}, {"height_ang": 2.15, "segregation_energy_eV": {"r2SCAN": -0.054, "HSE06": -0.05, "PBEsol": -0.057}, "r2SCAN": {"without_the_guest": {"stacking": "cubic", "neighbours_ang": "4 P at 2.574"}, "neighbours_ang": "1 P at 2.535, 3 P at 2.555", "move_off_the_site_ang": 0.02, "bader_charge_e": 0.4, "gap_on_a_mesh_that_misses_the_band_edges_eV": 0.99}}, {"height_ang": -4.73, "segregation_energy_eV": {"r2SCAN": -0.001}, "r2SCAN": {"without_the_guest": {"stacking": "cubic", "neighbours_ang": "4 P at 2.575"}, "neighbours_ang": "3 P at 2.548, 1 P at 2.553", "move_off_the_site_ang": 0.0, "bader_charge_e": 0.4, "gap_on_a_mesh_that_misses_the_band_edges_eV": 0.97}}, {"height_ang": 5.58, "segregation_energy_eV": {"r2SCAN": 0.0}, "r2SCAN": {"without_the_guest": {"stacking": "cubic", "neighbours_ang": "4 P at 2.575"}, "neighbours_ang": "3 P at 2.549, 1 P at 2.552", "move_off_the_site_ang": 0.0, "bader_charge_e": 0.4, "gap_on_a_mesh_that_misses_the_band_edges_eV": 0.96}}, {"height_ang": -8.16, "role": "the reference", "stands_at_eV": 0.0, "r2SCAN": {"without_the_guest": {"stacking": "cubic", "neighbours_ang": "4 P at 2.575"}, "neighbours_ang": "4 P at 2.549", "move_off_the_site_ang": 0.0, "bader_charge_e": 0.4, "gap_on_a_mesh_that_misses_the_band_edges_eV": 0.97}}], "change_in_the_fault's_energy_for_each_percent_of_those_sites_mJ_per_m2": {"about": "It's an estimate for dilute guests spread at random, with no segregation. One part sums the energies on the 3 atomic planes of In nearest the fault, and is uncertain by about 0.2, from the reference alone. The other is from the fault's own stress, as each per cent changes the lattice by −0.003%, taken as alike along all axes.", "r2SCAN": -0.8, "its_parts": {"from_the_sites": -0.8, "from_the_lattice": 0.0}}, "relaxation_volume_at_the_reference_from_the_cell's_pressure_r2SCAN_ang3": -0.4, "clean_fault_r2SCAN": {"energy_mJ_per_m2": 8.3, "expansion_along_the_normal_ang": 0.007, "volume_for_each_site_ang3": 26.29}, "perfect_crystal_r2SCAN": {"space_group": "F-43m (216)", "unstrained_cell_to_which_the_indices_refer": {"a_ang": 5.946, "b_ang": 5.946, "c_ang": 5.946, "alpha": 90.0, "beta": 90.0, "gamma": 90.0}, "bulk_modulus_at_fixed_shape_and_sites_GPa": 70, "unstrained_gap_on_its_own_denser_mesh_eV": 0.94}, "structures_r2SCAN": {"about": "The atoms are those nearest the guest, in Å from it, with z along the fault's normal.", "cell_ang": [[12.614, -7.283, 0.0], [0.0, 14.566, 0.0], [0.0, 0.0, 34.347]], "at_a_height_of_-1.29_ang": ["As 0.000 0.000 0.000", "P 2.077 1.199 -0.851", "P 0.000 -2.398 -0.850", "P -2.078 1.199 -0.851", "P 0.001 0.000 2.581", "In 2.096 3.636 0.007", "In 4.197 -0.003 0.007", "In -2.102 -3.634 0.006", "In 2.101 -3.634 0.007", "In -4.198 -0.003 0.006", "In -2.097 3.636 0.006", "In 2.097 1.211 -3.432", "In -0.001 -2.423 -3.431", "In -2.100 1.210 -3.432", "In 0.000 -2.426 3.440", "In -2.100 1.213 3.440", "In 2.101 1.213 3.441"], "at_the_reference": ["As 0.000 0.000 0.000", "P -2.080 1.200 -0.851", "P 2.081 1.202 -0.852", "P -0.001 -2.403 -0.851", "P -0.001 0.000 2.551", "In 4.198 -0.002 0.000", "In -2.097 3.637 0.001", "In 2.097 3.638 0.000", "In 2.100 -1.213 3.427", "In 2.101 -3.635 0.000", "In -4.199 -0.003 0.001", "In -2.102 -1.213 3.428", "In -2.102 -3.636 0.000", "In 0.000 2.426 3.428", "In 2.099 1.212 -3.432", "In 0.000 -2.423 -3.432", "In -2.098 1.211 -3.432"]}, "run_times": ["r²SCAN relaxation of the perfect crystal, in VASP (2 atoms): 128 s on 16 vCPUs (AMD EPYC).", "r²SCAN relaxation of a fault, with single points of it and of the perfect crystal, in VASP (20 atoms): 197 s on 32 vCPUs (AMD EPYC).", "a search of a guest's sites and forms on the learned potential PET-MAD (240 atoms): 87 s on 16 vCPUs (AMD EPYC).", "r²SCAN runs of the wide cell without a guest, in VASP, 2 runs (240 atoms): 938 to 3,933 s each on 32 vCPUs (AMD EPYC).", "r²SCAN relaxation and single point of a guest at one site, in VASP, 35 runs (240 atoms): 1,810 to 8,840 s each on 32 vCPUs (AMD EPYC, Intel Xeon).", "HSE06 single points on r²SCAN's structures, in VASP, 3 runs (240 atoms): 5,361 to 6,011 s each on 32 vCPUs (AMD EPYC).", "PBEsol search for the perfect crystal's volume, in VASP (2 atoms): 20 s on 16 vCPUs (AMD EPYC).", "PBEsol single points on r²SCAN's structures, in VASP, 3 runs (240 atoms): 416 to 643 s each on 32 vCPUs (AMD EPYC)."]}